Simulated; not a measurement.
{"formula": "Ba2IrO4", "space_group": "I4_1/acd", "property": "phonon spectrum", "method": {"name": "harmonic phonons by finite displacements in r²SCAN", "program": "The DFT code for the forces and phonopy 4.13 for the interpolation, with our own scripts for the force constants and sums", "known_error": "In our tests on crystals that r²SCAN makes magnetic metals, the highest optical frequency at Γ, without any longitudinal shift, was typically 4% from the measured one and at worst 19% (12 crystals), but it gave a stable ferromagnet (hcp Co) a large imaginary mode in two programs."}, "notes": ["The force constants are from frozen waves at 4 distinct wavevectors, on a superlattice that is at least 11 Å across. The softest waves were calculated again with more k-points.", "The electrons are smeared by 0.15 eV, which weakens any anomaly that comes from the Fermi surface.", "The sums over the modes are given whether or not the crystal survives to each temperature, and leave out anharmonicity, thermal expansion, the electrons' part and the spins' part.", "The k-points can move a metal's low modes far: in our tests a denser mesh raised one by half in one metal, and made a large imaginary one real in another.", "The spectrum is that of this magnetic state, and weak moments that the real metal lacks could hide an instability.", "An instability that the Fermi surface causes between the calculated wavevectors could be missed, as could a weak one to a uniform strain.", "The Debye temperature is that of a Debye spectrum with the same mean frequency, and can lie far from the usual one, which rests on the sound waves.", "The dispersion's lines are in the reciprocal axes of the conventional cell, and run from Γ up to the wave that doubles the primitive cell. A point with * is interpolated, which is least sure for the lowest branches, and can make a real mode imaginary.", "Wavevectors q are in the reciprocal axes of the conventional cell.", "The values leave out spin–orbit coupling.", "The remaining notes are on the crystal's structure and ground state.", "Without a U, r²SCAN can turn an insulating oxide or halide with moments into a metal.", "The magnetic orders were compared without spin–orbit coupling, which is strong on Ir, and can change which is lowest.", "r²SCAN can give a metal moments that are too large, or that the real one lacks, and can choose the wrong order."], "caution": "Some of these results are doubtful; see the notes after them.", "values": {"has_imaginary_modes": false, "highest_frequency_cm-1": 668, "optical_frequencies_at_gamma_cm-1": [43, 43, 67, 67, 84, 84, 90, 99, 99, 99, 99, 102, 102, 102, 113, 113, 114, 115, 115, 116, 116, 118, 118, 120, 120, 138, 140, 153, 167, 167, 167, 167, 168, 168, 169, 198, 198, 198, 198, 234, 234, 237, 237, 260, 260, 271, 271, 274, 274, 290, 290, 292, 292, 292, 292, 303, 306, 306, 306, 306, 309, 312, 312, 312, 312, 423, 440, 440, 443, 443, 453, 513, 528, 551, 551, 551, 551, 657, 657, 668, 668], "frequencies_at_zone_boundary_cm-1": {"q = (0, 0, 1)": [26, 26, 27, 27, 53, 53, 76, 76, 78, 78, 94, 94, 101, 101, 104, 104, 113, 113, 114, 114, 115, 115, 116, 116, 119, 119, 123, 123, 139, 139, 155, 155, 160, 160, 166, 166, 178, 178, 197, 197, 198, 198, 235, 235, 236, 236, 260, 260, 272, 272, 274, 274, 291, 291, 291, 291, 294, 294, 306, 306, 306, 306, 307, 307, 310, 310, 316, 316, 439, 439, 440, 440, 443, 443, 519, 519, 551, 551, 551, 551, 657, 657, 668, 668], "q = (1/2, 0, 1/2)": [61, 61, 68, 68, 73, 73, 76, 76, 87, 87, 90, 90, 95, 95, 96, 96, 100, 100, 108, 108, 120, 120, 125, 125, 144, 144, 151, 151, 153, 153, 154, 154, 170, 170, 173, 173, 186, 186, 187, 187, 190, 190, 196, 196, 211, 211, 215, 215, 266, 266, 268, 268, 284, 284, 285, 285, 308, 308, 312, 312, 328, 328, 332, 332, 352, 352, 353, 353, 435, 435, 448, 448, 481, 481, 487, 487, 609, 609, 609, 609, 620, 620, 620, 620], "q = (1/2, 1/2, 0)": [65, 65, 65, 65, 78, 78, 80, 80, 82, 82, 82, 82, 95, 95, 96, 96, 104, 104, 105, 105, 123, 123, 123, 123, 127, 127, 128, 128, 158, 158, 159, 159, 164, 164, 165, 165, 169, 169, 171, 171, 192, 192, 192, 192, 258, 258, 259, 259, 264, 264, 264, 264, 272, 272, 273, 273, 326, 326, 326, 326, 355, 355, 358, 358, 366, 366, 370, 370, 453, 453, 455, 455, 457, 457, 460, 460, 552, 552, 552, 552, 657, 657, 657, 657]}, "dispersion_cm-1": {"(ζ, 0, 0)": {"ζ = 0": [0, 0, 0, 43, 43, 67, 67, 84, 84, 90, 99, 99, 99, 99, 102, 102, 102, 113, 113, 114, 115, 115, 116, 116, 118, 118, 120, 120, 138, 140, 153, 167, 167, 167, 167, 168, 168, 169, 198, 198, 198, 198, 234, 234, 237, 237, 260, 260, 271, 271, 274, 274, 290, 290, 292, 292, 292, 292, 303, 306, 306, 306, 306, 309, 312, 312, 312, 312, 423, 440, 440, 443, 443, 453, 513, 528, 551, 551, 551, 551, 657, 657, 668, 668], "ζ = 1/2*": [59, 64, 66, 68, 72, 72, 76, 77, 87, 87, 89, 91, 93, 95, 97, 97, 99, 103, 106, 109, 118, 123, 123, 125, 142, 147, 147, 153, 153, 154, 154, 154, 170, 172, 172, 174, 186, 186, 187, 187, 189, 193, 193, 197, 210, 213, 213, 216, 266, 267, 267, 269, 284, 284, 285, 285, 307, 310, 310, 312, 326, 331, 332, 332, 351, 351, 353, 355, 433, 441, 441, 451, 479, 484, 484, 488, 609, 609, 609, 609, 620, 620, 620, 620], "ζ = 1": [26, 26, 27, 27, 53, 53, 76, 76, 78, 78, 94, 94, 101, 101, 104, 104, 113, 113, 114, 114, 115, 115, 116, 116, 119, 119, 123, 123, 139, 139, 155, 155, 160, 160, 166, 166, 178, 178, 197, 197, 198, 198, 235, 235, 236, 236, 260, 260, 272, 272, 274, 274, 291, 291, 291, 291, 294, 294, 306, 306, 306, 306, 307, 307, 310, 310, 316, 316, 439, 439, 440, 440, 443, 443, 519, 519, 551, 551, 551, 551, 657, 657, 668, 668]}, "(ζ, ζ, 0)": {"ζ = 0": [0, 0, 0, 43, 43, 67, 67, 84, 84, 90, 99, 99, 99, 99, 102, 102, 102, 113, 113, 114, 115, 115, 116, 116, 118, 118, 120, 120, 138, 140, 153, 167, 167, 167, 167, 168, 168, 169, 198, 198, 198, 198, 234, 234, 237, 237, 260, 260, 271, 271, 274, 274, 290, 290, 292, 292, 292, 292, 303, 306, 306, 306, 306, 309, 312, 312, 312, 312, 423, 440, 440, 443, 443, 453, 513, 528, 551, 551, 551, 551, 657, 657, 668, 668], "ζ = 1/4*": [47, 49, 59, 66, 66, 71, 73, 83, 84, 86, 88, 94, 95, 95, 96, 98, 104, 105, 114, 114, 115, 116, 116, 116, 126, 126, 137, 149, 151, 153, 160, 161, 161, 165, 166, 168, 168, 168, 198, 198, 201, 202, 205, 206, 215, 217, 251, 252, 264, 267, 268, 268, 277, 278, 289, 289, 316, 316, 318, 318, 328, 329, 329, 331, 341, 344, 346, 346, 430, 450, 451, 451, 452, 452, 497, 499, 551, 552, 612, 613, 616, 616, 660, 660], "ζ = 1/2": [65, 65, 65, 65, 78, 78, 80, 80, 82, 82, 82, 82, 95, 95, 96, 96, 104, 104, 105, 105, 123, 123, 123, 123, 127, 127, 128, 128, 158, 158, 159, 159, 164, 164, 165, 165, 169, 169, 171, 171, 192, 192, 192, 192, 258, 258, 259, 259, 264, 264, 264, 264, 272, 272, 273, 273, 326, 326, 326, 326, 355, 355, 358, 358, 366, 366, 370, 370, 453, 453, 455, 455, 457, 457, 460, 460, 552, 552, 552, 552, 657, 657, 657, 657]}, "(0, 0, ζ)": {"ζ = 0": [0, 0, 0, 43, 43, 67, 67, 84, 84, 90, 99, 99, 99, 99, 102, 102, 102, 113, 113, 114, 115, 115, 116, 116, 118, 118, 120, 120, 138, 140, 153, 167, 167, 167, 167, 168, 168, 169, 198, 198, 198, 198, 234, 234, 237, 237, 260, 260, 271, 271, 274, 274, 290, 290, 292, 292, 292, 292, 303, 306, 306, 306, 306, 309, 312, 312, 312, 312, 423, 440, 440, 443, 443, 453, 513, 528, 551, 551, 551, 551, 657, 657, 668, 668], "ζ = 1/2*": [14, 14, 27, 38, 38, 71, 71, 76, 82, 82, 95, 95, 102, 102, 103, 103, 110, 113, 113, 114, 115, 115, 116, 116, 118, 118, 122, 122, 138, 140, 155, 159, 159, 166, 166, 166, 175, 175, 198, 198, 198, 198, 235, 235, 237, 237, 260, 260, 272, 272, 274, 274, 291, 291, 291, 291, 294, 294, 306, 306, 306, 306, 306, 309, 309, 310, 315, 315, 427, 440, 440, 443, 443, 449, 514, 525, 551, 551, 551, 551, 657, 657, 668, 668], "ζ = 1": [26, 26, 27, 27, 53, 53, 76, 76, 78, 78, 94, 94, 101, 101, 104, 104, 113, 113, 114, 114, 115, 115, 116, 116, 119, 119, 123, 123, 139, 139, 155, 155, 160, 160, 166, 166, 178, 178, 197, 197, 198, 198, 235, 235, 236, 236, 260, 260, 272, 272, 274, 274, 291, 291, 291, 291, 294, 294, 306, 306, 306, 306, 307, 307, 310, 310, 316, 316, 439, 439, 440, 440, 443, 443, 519, 519, 551, 551, 551, 551, 657, 657, 668, 668]}}, "density_of_states": {"bin_width_cm-1": 40, "percent_of_modes": [1, 8, 18, 11, 13, 5, 9, 8, 8, 1, 1, 6, 2, 1, 3, 2, 3]}, "mean_frequency_cm-1": 252, "mean_frequency_by_element_cm-1": {"Ba": 108, "Ir": 176, "O": 343}, "debye_temperature_of_the_mean_frequency_K": 484, "widest_gap_cm-1": 53, "branch_groups": [{"branches": 68, "range_cm-1": [0, 370], "kinetic_energy_percent": {"O": 48, "Ba": 35, "Ir": 17}}, {"branches": 8, "range_cm-1": [423, 528], "kinetic_energy_percent": {"O": 95}}, {"branches": 8, "range_cm-1": [551, 668], "kinetic_energy_percent": {"O": 96}}], "zero_point_energy_meV_per_atom": 46.9, "vibrational_free_energy_meV_per_atom": {"50 K": 46, "100 K": 44, "200 K": 29, "298 K": 5, "600 K": -109, "1000 K": -317}, "vibrational_entropy_J_per_K_mol_atoms": {"50 K": 2.7, "100 K": 8.7, "200 K": 19.5, "298 K": 27.5, "600 K": 43.5, "1000 K": 55.9}, "isochoric_heat_capacity_J_per_K_mol_atoms": {"50 K": 5.6, "100 K": 12.0, "200 K": 18.7, "298 K": 21.5, "600 K": 23.9, "1000 K": 24.6}, "isochoric_specific_heat_at_298_K_J_per_g_K": 0.283, "mean_on_site_force_constant_N_per_m": {"Ba": 108, "Ir": 485, "O": 133}, "rms_displacement_along_one_axis_at_298_K_Å": {"Ba": 0.083, "Ir": 0.059, "O": 0.102}, "rms_displacement_along_one_axis_at_0_K_Å": {"Ba": 0.036, "Ir": 0.026, "O": 0.063}, "rms_displacement_by_axis_at_298_K_Å": {"Ba": {"c": 0.079, "perpendicular to c": 0.085}, "Ir": {"c": 0.06, "perpendicular to c": 0.058}, "O": {"c": 0.101, "perpendicular to c": 0.103}}}, "structure": {"origin_choice": 2, "cell": {"a": 5.668, "c": 26.893}, "sites": [["Ba", "16d", 0, 0.25, 0.052], ["Ir", "8a", 0, 0.25, 0.375], ["O", "16d", 0, 0.25, 0.2983], ["O", "16f", 0.226, 0.476, 0.125]], "relaxed_in": "r²SCAN", "starting_structure": "a guess, made by putting other elements into another crystal's structure, and relaxing or resizing it with learned potentials"}, "ground_state": {"method": "r²SCAN", "program": "dft", "energy_above_hull_meV_per_atom": 12, "magnetic_order": "ferromagnetic", "kind_of_order_is_decided_in_this_method": false}, "notes_on_the_results": {"notes": ["The zone's boundary is listed only where a wave doubles the cell. The softest mode there has 50% of its kinetic energy on Ba, 37% on Ir and 12% on O, and moves the atoms mostly perpendicular to c.", "It's calculated as a metal, without LO–TO splitting, so if the real crystal has a gap, the top of each band of modes may be too low.", "The forces are those of its calculated ferromagnetic order at 0 K.", "The remaining notes are on the crystal's structure and ground state.", "The magnetic order is undecided, since the lowest states are too close to rank with confidence.", "Spin–orbit coupling takes the ground state's largest spin moment from 0.46 to 0.29 μB."]}, "run_times": {"this_property": ["r²SCAN single point, 55 runs (spin-polarised): from 38 s (28 atoms, 200 k-points) to 7.9 min (56 atoms, 100 k-points) on 16 vCPUs, summing to 3.9 h.", "r²SCAN single point, 7 runs (56 atoms, 256 k-points, spin-polarised): 5.8 to 8.7 min each on 32 vCPUs (AMD EPYC), summing to 49 min.", "phonopy, phonon spectrum and thermal properties from given force constants (28 atoms): 4 s on 4 vCPUs (AMD EPYC).", "phonopy, phonon density of states from given force constants (28 atoms): 2 s on 4 vCPUs (AMD EPYC).", "phonopy, phonon dispersion from given force constants (28 atoms): 2 s on 4 vCPUs (AMD EPYC).", "Together these used 89 vCPU-hours."]}}